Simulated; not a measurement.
{"material": "Fddd SrN₆(011) on F-43m InP(110)", "family": "junctions of semiconductors and insulators", "design": {"substrate": "InP", "film": "SrN6", "fit": 1}, "method": "One abrupt interface between two stoichiometric slabs in vacuum, at 0 K, with the film strained to the substrate. Indices are on the axes of each space group's standard setting. Each crystal was relaxed beforehand in r²SCAN+rVV10 in VASP. The learned potential PET-MAD ranked its faces and endings, and with D3 chose the arrangement, and but for magnetic metals and some other magnets set the film's thinning and inner displacements and each slab's far face, which DFT holds as they are. r²SCAN+rVV10 in our DFT code (PAW, 480 eV, dipole correction) relaxed up to 6 Å on each side of the interface, and the same atoms of each slab alone, for up to three pairs of endings. The values are those of the pair with the highest work of separation less the cost of its two cuts, which is the potential's less what the bare slabs gain in DFT. Band edges are those of the unstrained bulk crystals in HSE06, plus any spin–orbit shift from r²SCAN in VASP, lined up by the atoms' potentials in each slab's middle, and followed to the interface along any field there.", "check_against_measurements": {"summary": "The valence offsets were compared with published measurements on 103 pairs, whatever face was measured, and the conduction offsets on 40, many of them derived from measured gaps. They were 0.91 and 0.93 eV off (root mean square). Half of the valence offsets were within 0.38 eV, but 19 missed by over 1 eV, and the worst by 3.9 eV. Sorted afterwards, those with a face that is said to be made neutral by a partly filled plane, or with a warning of a field, did no better than predicting no change, and those with a gap of over 6 eV were about 1.2 eV off. The work and the dipole are unchecked. About a fifth of the library was added after this comparison: most of its magnets, ordered alloys and semimetals, every crystal of over 24 atoms, and those with Pr, Nd or a noble gas.", "properties": {"valence offset": {"bar": "missed, with a mean error in a change of 0.92 eV, against a bar of 0.35 and 1.76 for predicting no change", "least_change_taken_as_resolved": "0.95 eV"}, "conduction offset": {"bar": "missed, with a mean error in a change of 0.70 eV, against a bar of 0.35 and 1.42 for predicting no change", "least_change_taken_as_resolved": "0.95 eV"}}}, "known_limit": "Our DFT code often warns that a k-mesh, which is shifted off Γ, lacks the crystal's symmetry. For 107 bulk crystals with that warning, the HSE06 gaps were within 0.1 eV of VASP's. Its effect on the slabs is untested.", "warnings": ["Nothing tests how far the two crystals would react in time, or whether this interface could be grown. Other faces, endings or oxygen contents can give very different values."], "caution": "Some of these results are doubtful; see the notes after them.", "substrate": {"formula": "InP", "space_group": "F-43m", "lattice_lengths_A": [5.886, 5.886, 5.886], "face": "(110)", "cells_in_the_ending": 1, "outer_planes_before_relaxing": "InP, InP at 2.1 Å", "on_the_relaxed_bare_face": "each element's outermost atom lies at a depth of 0.0 Å for P and 0.7 Å for In", "hse06_gap_eV": 1.38, "r2scan_rvv10_gap_without_spin_orbit_coupling_eV": 1.06, "spin_orbit_coupling_included": true, "bare_ionisation_energy_eV": 5.62, "bare_electron_affinity_eV": 4.23}, "film": {"formula": "SrN6", "space_group": "Fddd", "lattice_lengths_A": [6.105, 11.567, 11.611], "face": "(011)", "cells_in_the_ending": 1, "outer_planes_before_relaxing": "N₂, N₂ at 0.5 Å, N₂ at 1.1 Å, Sr₂ at 1.6 Å", "on_the_relaxed_bare_face": "each element's outermost atom lies at a depth of 0.0 Å for N and 1.5 Å for Sr", "note": "The lattice lengths are the unstrained crystal's, and the bare levels the strained film's.", "hse06_gap_eV": 4.91, "r2scan_rvv10_gap_without_spin_orbit_coupling_eV": 4.04, "spin_orbit_coupling_included": true, "bare_ionisation_energy_eV": 7.27, "bare_electron_affinity_eV": 2.35}, "fit": "1 cell of SrN₆(011) on 2 of InP(110), with [100] along [001], in 49.0 Å² and 114 atoms; the film is strained by +1.6% and −3.6% in the plane and +2.5% along its normal", "values": {"valence_offset_eV": -2.1, "conduction_offset_eV": 1.43, "work_of_separation_J_per_m2": 0.62, "shortest_distance_across_A": 2.35, "interface_dipole_eV": -0.45, "alignment": "straddling (type I), with the lower conduction edge in InP and the higher valence edge in InP"}, "standard_errors": {}, "definitions": {"valence_offset_eV": "The film's valence edge less the substrate's.", "conduction_offset_eV": "The film's conduction edge less the substrate's.", "work_of_separation_J_per_m2": "The energy to part the interface into two relaxed slabs, with the film still strained.", "shortest_distance_across_A": "The shortest distance between an atom of the substrate and one of the film.", "interface_dipole_eV": "How far joining raises the film's levels against the substrate's, from where a common vacuum level puts them."}, "search": ["the learned potential PET-MAD, with D3's dispersion, relaxed 32 placings, and has a work of separation of 0.61 J/m² for this one", "InP ends, before relaxing and in one cell of its face, in InP, InP at 2.1 Å", "SrN₆ ends, before relaxing and in one cell of its face, in N₂, N₂ at 0.5 Å, N₂ at 1.1 Å, Sr₂ at 1.6 Å"], "other_endings": [], "bonding": "shortest distance across 2.35 Å (N–In, the film's atom first); contacts within 1.17 times their covalent radii and 0.7 Å of both atoms' shortest: N–In 4.1 per nm² at 2.35–2.46 Å, Sr–P 4.1 per nm² at 3.35–3.37 Å", "structure": {"cell_A": [[0.0, 5.886, 0.0], [-8.324, 0.0, 0.0], [0.0, 0.0, 56.0]], "symbols": "In P In P In P In P In P In P In P In P In P In P In P In P In P In P In P In P In P In P In P In P In P In P N N N N N N Sr Sr N N N N N N N N N N N N Sr Sr N N N N N N N N N N N N Sr Sr N N N N N N N N N N N N Sr Sr N N N N N N N N N N N N Sr Sr N N N N N N", "substrate_atoms": 44, "positions_from_the_learned_potential_A": [[-4.16, 5.47, 7.37], [-2.08, 4.23, 6.71], [-2.08, 2.93, 8.93], [-4.16, 1.47, 9.03], [-4.16, 5.87, 11.13], [-2.08, 4.38, 11.07], [-2.08, 2.94, 13.17], [-4.16, 1.47, 13.17], [-4.16, 0.0, 15.25], [-2.08, 4.41, 15.25], [-2.08, 2.94, 17.33], [-4.16, 1.47, 17.33], [-4.16, 0.0, 19.41], [-2.08, 4.41, 19.41], [-2.08, 2.94, 21.5], [-4.16, 1.47, 21.5], [-4.16, 5.88, 23.57], [-2.09, 4.38, 23.59], [-2.09, 2.96, 25.75], [-4.16, 1.47, 25.64], [-4.19, 5.6, 27.46], [-2.05, 4.3, 27.9], [-0.0, 5.47, 7.37], [-6.24, 4.23, 6.71], [-6.24, 2.93, 8.93], [-8.32, 1.47, 9.03], [-8.32, 5.87, 11.13], [-6.24, 4.38, 11.07], [-6.24, 2.94, 13.17], [0.0, 1.47, 13.17], [0.0, 0.0, 15.25], [-6.24, 4.41, 15.25], [-6.24, 2.94, 17.33], [0.0, 1.47, 17.33], [0.0, 0.0, 19.41], [-6.24, 4.41, 19.41], [-6.24, 2.94, 21.5], [0.0, 1.47, 21.5], [-0.0, 5.85, 23.54], [-6.24, 4.39, 23.59], [-6.24, 2.94, 25.74], [-0.01, 1.51, 25.55], [-0.02, 5.69, 27.38], [-6.29, 4.26, 27.89], [-5.78, 0.85, 49.28], [-1.69, 1.27, 49.29], [-6.35, 1.79, 48.89], [-2.21, 0.31, 48.91], [-6.89, 2.76, 48.47], [-2.73, 5.21, 48.52], [-5.27, 4.72, 47.74], [-1.11, 3.26, 47.73], [-7.86, 5.37, 47.28], [-3.69, 2.65, 47.21], [-0.11, 0.32, 46.69], [-4.19, 1.76, 46.65], [-0.71, 1.15, 46.13], [-4.73, 0.86, 46.12], [-1.51, 3.87, 45.18], [-5.77, 4.12, 45.22], [-2.04, 4.68, 44.52], [-6.35, 3.28, 44.64], [-2.53, 5.46, 43.8], [-6.91, 2.46, 44.03], [-1.1, 1.76, 43.57], [-5.24, 0.28, 43.61], [-3.81, 2.47, 43.37], [-7.77, 5.48, 43.15], [-4.17, 3.23, 42.55], [-0.03, 4.67, 42.53], [-4.53, 4.0, 41.76], [-0.67, 3.87, 41.95], [-5.97, 0.99, 41.22], [-1.5, 1.12, 41.03], [-6.32, 1.76, 40.43], [-2.14, 0.32, 40.45], [-6.68, 2.52, 39.6], [-2.73, 5.4, 39.83], [-5.25, 4.71, 39.37], [-1.06, 3.22, 39.41], [-7.96, 5.41, 39.17], [-3.59, 2.53, 38.95], [-8.32, 0.28, 38.35], [-4.18, 1.73, 38.33], [-0.35, 1.06, 37.56], [-4.82, 0.93, 37.75], [-1.79, 3.93, 37.02], [-5.65, 4.06, 36.83], [-2.14, 4.71, 36.23], [-6.28, 3.26, 36.25], [-2.5, 5.46, 35.4], [-6.88, 2.46, 35.63], [-1.07, 1.76, 35.17], [-5.21, 0.28, 35.21], [-3.62, 2.38, 34.82], [-7.73, 5.59, 34.6], [-4.17, 3.21, 34.21], [-8.28, 4.71, 34.05], [-4.76, 4.05, 33.64], [-0.53, 3.83, 33.54], [-5.49, 0.92, 32.63], [-1.58, 1.21, 32.57], [-6.13, 1.75, 32.11], [-2.1, 0.29, 32.07], [-6.74, 2.58, 31.55], [-2.59, 5.26, 31.53], [-5.15, 4.65, 31.13], [-0.96, 3.23, 30.97], [-7.71, 5.41, 30.91], [-3.54, 2.62, 30.49], [-8.11, 0.32, 30.17], [-4.03, 1.71, 29.96], [-0.2, 1.11, 29.4], [-4.56, 0.78, 29.47]], "relaxed_positions_A": [[-4.16, 5.47, 7.37], [-2.08, 4.23, 6.71], [-2.08, 2.93, 8.93], [-4.16, 1.47, 9.03], [-4.16, 5.87, 11.13], [-2.08, 4.38, 11.07], [-2.08, 2.94, 13.17], [-4.16, 1.47, 13.17], [-4.16, 0.0, 15.25], [-2.08, 4.41, 15.25], [-2.08, 2.94, 17.33], [-4.16, 1.47, 17.33], [-4.16, 0.0, 19.41], [-2.08, 4.41, 19.41], [-2.08, 2.94, 21.5], [-4.16, 1.47, 21.5], [-4.16, 5.88, 23.56], [-2.09, 4.38, 23.61], [-2.08, 2.96, 25.76], [-4.16, 1.47, 25.65], [-4.2, 5.58, 27.44], [-2.06, 4.29, 27.94], [-0.0, 5.47, 7.37], [-6.24, 4.23, 6.71], [-6.24, 2.93, 8.93], [-8.32, 1.47, 9.03], [-8.32, 5.87, 11.13], [-6.24, 4.38, 11.07], [-6.24, 2.94, 13.17], [0.0, 1.47, 13.17], [0.0, 0.0, 15.25], [-6.24, 4.41, 15.25], [-6.24, 2.94, 17.33], [0.0, 1.47, 17.33], [0.0, 0.0, 19.41], [-6.24, 4.41, 19.41], [-6.24, 2.94, 21.5], [0.0, 1.47, 21.5], [-0.0, 5.85, 23.53], [-6.24, 4.39, 23.61], [-6.24, 2.94, 25.75], [-0.01, 1.5, 25.57], [-0.01, 5.65, 27.36], [-6.29, 4.24, 27.93], [-5.74, 0.86, 49.23], [-1.65, 1.28, 49.24], [-6.3, 1.79, 48.84], [-2.17, 0.31, 48.87], [-6.85, 2.76, 48.43], [-2.69, 5.21, 48.47], [-5.23, 4.73, 47.7], [-1.07, 3.26, 47.68], [-7.82, 5.37, 47.23], [-3.65, 2.65, 47.17], [-0.07, 0.32, 46.65], [-4.15, 1.76, 46.61], [-0.66, 1.16, 46.09], [-4.68, 0.87, 46.07], [-1.47, 3.88, 45.14], [-5.73, 4.12, 45.18], [-2.0, 4.68, 44.47], [-6.31, 3.29, 44.6], [-2.49, 5.46, 43.76], [-6.87, 2.46, 43.98], [-1.06, 1.77, 43.52], [-5.2, 0.28, 43.56], [-3.77, 2.47, 43.33], [-7.72, 5.48, 43.11], [-4.13, 3.23, 42.51], [0.01, 4.68, 42.49], [-4.49, 4.01, 41.71], [-0.63, 3.87, 41.9], [-5.93, 0.99, 41.18], [-1.46, 1.12, 40.99], [-6.28, 1.77, 40.39], [-2.1, 0.32, 40.4], [-6.64, 2.52, 39.56], [-2.69, 5.41, 39.78], [-5.2, 4.71, 39.32], [-1.02, 3.23, 39.36], [-7.92, 5.42, 39.13], [-3.55, 2.54, 38.91], [-8.28, 0.29, 38.31], [-4.14, 1.73, 38.29], [-0.31, 1.06, 37.51], [-4.78, 0.93, 37.7], [-1.75, 3.94, 36.98], [-5.6, 4.07, 36.79], [-2.1, 4.71, 36.19], [-6.24, 3.27, 36.2], [-2.46, 5.46, 35.36], [-6.83, 2.46, 35.58], [-1.03, 1.77, 35.12], [-5.17, 0.28, 35.16], [-3.57, 2.39, 34.77], [-7.68, 5.58, 34.58], [-4.13, 3.22, 34.16], [-8.24, 4.71, 34.03], [-4.73, 4.04, 33.58], [-0.51, 3.84, 33.51], [-5.48, 0.94, 32.62], [-1.55, 1.21, 32.57], [-6.14, 1.76, 32.1], [-2.09, 0.31, 32.06], [-6.76, 2.58, 31.55], [-2.61, 5.29, 31.54], [-5.16, 4.67, 31.07], [-0.97, 3.25, 30.93], [-7.71, 5.41, 30.91], [-3.55, 2.62, 30.5], [-8.13, 0.34, 30.18], [-4.05, 1.72, 29.97], [-0.24, 1.11, 29.41], [-4.6, 0.81, 29.46]], "largest_force_eV_per_A": 0.052}, "notes_on_the_results": {"warnings": ["In the joined cell, through much of the slab of SrN₆, some distances between neighbours have changed by about 0.3 Å beyond any strain, so it may no longer have the structure that is named."]}, "run_times": ["structure search with the learned potential PET-MAD and D3 (114 atoms): 470 s on 16 vCPUs (AMD EPYC).", "r²SCAN+rVV10 potentials and edges of a bulk crystal in our DFT code, 2 runs (2 to 14 atoms): 7 to 13 s each on 16 vCPUs (AMD EPYC, Intel Xeon).", "HSE06 band edges of a bulk crystal in our DFT code, 2 runs (2 to 14 atoms): 13 to 19 s each on 16 vCPUs (AMD EPYC, Intel Xeon).", "r²SCAN+rVV10 relaxation of a slab in our DFT code, 3 runs (44 to 114 atoms): 51 to 550 s each on 16 vCPUs (AMD EPYC).", "r²SCAN+rVV10 single point of a slab in our DFT code, 3 runs (44 to 114 atoms): 32 to 83 s each on 16 vCPUs (AMD EPYC)."]}